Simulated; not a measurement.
{"material": "F-43m SiGe(110) on R-3m RbTbS₂(0001)", "family": "junctions of semiconductors and insulators", "design": {"substrate": "RbTbS2", "film": "SiGe", "fit": 1}, "method": "One abrupt interface between two stoichiometric slabs in vacuum, at 0 K, with the film strained to the substrate. Indices are on the axes of each space group's standard setting. Each crystal was relaxed beforehand in r²SCAN+rVV10 in VASP. The learned potential PET-MAD ranked its faces and endings, and with D3 chose the arrangement, and but for magnetic metals and some other magnets set the film's thinning and inner displacements and each slab's far face, which DFT holds as they are. r²SCAN+rVV10 in our DFT code (PAW, 480 eV, dipole correction) relaxed up to 6 Å on each side of the interface, and the same atoms of each slab alone, for up to three pairs of endings. The values are those of the pair with the highest work of separation less the cost of its two cuts, which is the potential's less what the bare slabs gain in DFT. Band edges are those of the unstrained bulk crystals in HSE06, plus any spin–orbit shift from r²SCAN in VASP, lined up by the atoms' potentials in each slab's middle, and followed to the interface along any field there.", "check_against_measurements": {"summary": "The valence offsets were compared with published measurements on 103 pairs, whatever face was measured, and the conduction offsets on 40, many of them derived from measured gaps. They were 0.91 and 0.93 eV off (root mean square). Half of the valence offsets were within 0.38 eV, but 19 missed by over 1 eV, and the worst by 3.9 eV. Sorted afterwards, those with a face that is said to be made neutral by a partly filled plane, or with a warning of a field, did no better than predicting no change, and those with a gap of over 6 eV were about 1.2 eV off. The work and the dipole are unchecked. About a fifth of the library was added after this comparison: most of its magnets, ordered alloys and semimetals, every crystal of over 24 atoms, and those with Pr, Nd or a noble gas.", "properties": {"valence offset": {"bar": "missed, with a mean error in a change of 0.92 eV, against a bar of 0.35 and 1.76 for predicting no change", "least_change_taken_as_resolved": "0.95 eV"}, "conduction offset": {"bar": "missed, with a mean error in a change of 0.70 eV, against a bar of 0.35 and 1.42 for predicting no change", "least_change_taken_as_resolved": "0.95 eV"}}}, "known_limit": "Where our DFT code holds a lanthanide's 4f shell in the core, it uses pslibrary's PAW files with an added f projector. That projector was set by agreement with VASP, so a repeat in VASP isn't wholly independent. Our DFT code often warns that a k-mesh, which is shifted off Γ, lacks the crystal's symmetry. For 107 bulk crystals with that warning, the HSE06 gaps were within 0.1 eV of VASP's. Its effect on the slabs is untested.", "warnings": ["The 4f electrons of Tb are held in the core, as for a trivalent atom, by pslibrary's PAW files with an added f projector that was set by agreement with VASP.", "Nothing tests how far the two crystals would react in time, or whether this interface could be grown. Other faces, endings or oxygen contents can give very different values."], "caution": "Some of these results are doubtful; see the notes after them.", "substrate": {"formula": "RbTbS2", "space_group": "R-3m", "lattice_lengths_A": [4.062, 4.062, 22.829], "face": "(0001)", "cells_in_the_ending": 2, "outer_planes_before_relaxing": "Rb, S₂ at 2.3 Å", "on_the_relaxed_bare_face": "each element's outermost atom lies at a depth of 0.0 Å for Rb, 2.0 Å for S and 3.5 Å for Tb", "hse06_gap_eV": 3.13, "r2scan_rvv10_gap_without_spin_orbit_coupling_eV": 2.59, "spin_orbit_coupling_included": true, "bare_ionisation_energy_eV": 2.17, "bare_electron_affinity_eV": -0.96}, "film": {"formula": "SiGe", "space_group": "F-43m", "lattice_lengths_A": [5.53, 5.53, 5.53], "face": "(110)", "cells_in_the_ending": 1, "outer_planes_before_relaxing": "SiGe, SiGe at 2.0 Å", "on_the_relaxed_bare_face": "each element's outermost atom lies at a depth of 0.0 Å for Ge and 0.8 Å for Si", "note": "The lattice lengths are the unstrained crystal's, and the bare levels the strained film's.", "hse06_gap_eV": 1.01, "r2scan_rvv10_gap_without_spin_orbit_coupling_eV": 0.72, "spin_orbit_coupling_included": true, "bare_ionisation_energy_eV": 5.12, "bare_electron_affinity_eV": 4.11}, "fit": "4 cells of SiGe(110) on 6 of RbTbS₂(0001), with [1-10] along [11-20], in 85.7 Å² and 176 atoms; the film is strained by +3.9% and −4.6% in the plane and +1.1% along its normal", "values": {"valence_offset_eV": 0.16, "conduction_offset_eV": -1.96, "work_of_separation_J_per_m2": 0.34, "shortest_distance_across_A": 3.57, "interface_dipole_eV": 3.11, "alignment": "straddling (type I), with the lower conduction edge in SiGe and the higher valence edge in SiGe"}, "standard_errors": {}, "definitions": {"valence_offset_eV": "The film's valence edge less the substrate's.", "conduction_offset_eV": "The film's conduction edge less the substrate's.", "work_of_separation_J_per_m2": "The energy to part the interface into two relaxed slabs, with the film still strained.", "shortest_distance_across_A": "The shortest distance between an atom of the substrate and one of the film.", "interface_dipole_eV": "How far joining raises the film's levels against the substrate's, from where a common vacuum level puts them."}, "search": ["the learned potential PET-MAD, with D3's dispersion, relaxed 32 placings, and has a work of separation of 0.44 J/m² for this one", "RbTbS₂(0001) is made neutral by a partly filled outer plane, and ends, before relaxing and in 2 cells of its face, in Rb, S₂ at 2.3 Å", "SiGe ends, before relaxing and in one cell of its face, in SiGe, SiGe at 2.0 Å", "the far face of SiGe, away from the interface, is capped with hydrogen, which the count of atoms includes", "the potential has no spin, and was given Y in place of Tb"], "other_endings": [], "bonding": "shortest distance across 3.57 Å (Ge–Rb, the film's atom first); contacts within 1.17 times their covalent radii and 0.7 Å of both atoms' shortest: Ge–Rb 5.8 per nm² at 3.57–3.89 Å, Si–Rb 2.3 per nm² at 3.73–3.75 Å", "structure": {"cell_A": [[-2.031, 3.518, 0.0], [-18.279, -10.553, 0.0], [0.0, 0.0, 61.44]], "symbols": "Rb S S Tb Tb S S Rb Rb S S Tb Tb S S Rb Rb S S Tb Tb S S Rb Rb S S Tb Tb S S Rb Rb S S Tb Tb S S Rb Rb S S Tb Tb S S Rb Rb S S Tb Tb S S Rb Rb S S Tb Tb S S Rb Rb S S Tb Tb S S Rb Ge Si Ge Si Ge Si Ge Si Ge Si Ge Si Ge Si Ge Si Ge Si Ge Si Ge Si Ge Si H H Ge Si Ge Si Ge Si Ge Si Ge Si Ge Si Ge Si Ge Si Ge Si Ge Si Ge Si Ge Si H H Ge Si Ge Si Ge Si Ge Si Ge Si Ge Si Ge Si Ge Si Ge Si Ge Si Ge Si Ge Si H H Ge Si Ge Si Ge Si Ge Si Ge Si Ge Si Ge Si Ge Si Ge Si Ge Si Ge Si Ge Si H H", "substrate_atoms": 72, "positions_from_the_learned_potential_A": [[-4.09, -0.02, 6.56], [-6.09, -1.17, 8.63], [-2.04, -1.18, 8.6], [-2.02, 1.18, 10.05], [-4.09, -2.36, 10.1], [-4.05, 0.01, 11.55], [-6.11, -3.52, 11.55], [-4.06, 2.35, 13.86], [-6.09, -1.17, 13.86], [-4.06, -2.35, 16.19], [-2.03, 1.17, 16.19], [0.0, 0.0, 17.67], [-4.06, 0.0, 17.67], [-2.03, -1.17, 19.14], [-6.09, -1.17, 19.14], [-2.03, 1.17, 21.47], [-6.09, 1.17, 21.47], [-4.07, -0.0, 23.68], [-18.25, -10.53, 23.73], [-6.13, -1.19, 25.21], [-4.04, 2.35, 25.19], [-2.06, 1.16, 26.63], [-4.07, -2.35, 26.6], [-4.15, -0.05, 28.75], [-10.18, -3.53, 6.56], [-12.18, -4.69, 8.63], [-8.14, -4.7, 8.6], [-8.11, -2.34, 10.05], [-10.18, -5.87, 10.1], [-10.14, -3.51, 11.55], [-12.2, -7.04, 11.55], [-8.12, -4.69, 13.86], [-12.19, -4.69, 13.86], [-10.15, -5.86, 16.19], [-8.12, -2.35, 16.19], [-6.09, -3.52, 17.67], [-10.15, -3.52, 17.67], [-8.12, -4.69, 19.14], [-12.19, -4.69, 19.14], [-8.12, -2.35, 21.47], [-10.15, -5.86, 21.47], [-10.18, -3.53, 23.7], [-6.1, -3.52, 23.67], [-12.2, -4.7, 25.26], [-10.15, -1.17, 25.21], [-8.14, -2.35, 26.62], [-10.14, -5.85, 26.66], [-10.14, -3.5, 28.85], [-16.28, -7.05, 6.56], [-18.27, -8.2, 8.63], [-14.23, -8.21, 8.6], [-14.2, -5.86, 10.05], [-16.27, -9.39, 10.1], [-16.24, -7.03, 11.55], [-0.02, -0.01, 11.55], [-16.25, -4.69, 13.86], [-18.28, -8.21, 13.86], [-16.25, -9.38, 16.19], [-14.22, -5.86, 16.19], [-12.19, -7.04, 17.67], [-16.25, -7.04, 17.67], [-14.22, -8.21, 19.14], [-18.28, -8.21, 19.14], [-14.22, -5.86, 21.47], [-18.28, -5.86, 21.47], [-16.26, -7.04, 23.73], [-12.18, -7.03, 23.72], [-18.29, -8.22, 25.3], [-16.23, -4.68, 25.24], [-14.21, -5.86, 26.67], [-16.22, -9.36, 26.71], [-16.15, -6.97, 28.91], [-15.67, -6.61, 53.66], [-13.55, -7.73, 53.67], [-12.39, -7.06, 51.7], [-16.84, -7.28, 51.7], [-15.68, -6.61, 49.73], [-13.54, -7.72, 49.73], [-12.38, -7.05, 47.75], [-16.84, -7.28, 47.75], [-15.68, -6.61, 45.78], [-13.54, -7.72, 45.78], [-16.95, -9.68, 43.8], [-16.84, -7.28, 43.8], [-15.68, -6.61, 41.82], [-13.54, -7.72, 41.82], [-12.38, -7.05, 39.85], [-16.84, -7.28, 39.85], [-15.68, -6.61, 37.87], [-13.54, -7.72, 37.87], [-12.44, -7.02, 35.85], [-16.83, -7.25, 35.91], [-15.82, -6.46, 33.89], [-13.62, -7.53, 33.77], [-14.63, -3.84, 31.51], [-17.56, -7.2, 32.42], [-16.49, -7.08, 54.88], [-12.75, -7.26, 54.85], [-1.96, 1.31, 53.66], [-18.12, -10.37, 53.67], [-16.95, -9.69, 51.7], [-3.13, 0.63, 51.7], [-1.97, 1.3, 49.73], [-18.11, -10.36, 49.73], [-16.95, -9.68, 47.75], [-3.13, 0.64, 47.75], [-1.97, 1.31, 45.78], [-18.11, -10.36, 45.78], [-3.24, -1.77, 43.8], [-3.13, 0.64, 43.8], [-1.97, 1.31, 41.82], [-18.11, -10.36, 41.82], [-16.95, -9.68, 39.85], [-3.13, 0.64, 39.85], [-1.97, 1.31, 37.87], [-18.11, -10.36, 37.87], [-16.93, -9.67, 35.9], [-3.11, 0.61, 35.91], [-1.81, 1.22, 33.99], [-19.92, -6.93, 33.84], [-17.46, -9.53, 31.57], [-3.3, 0.41, 32.37], [-2.78, 0.84, 54.88], [-17.31, -9.9, 54.85], [-6.53, -1.33, 53.66], [-4.41, -2.45, 53.67], [-3.25, -1.78, 51.7], [-7.7, -2.01, 51.7], [-6.54, -1.34, 49.73], [-4.4, -2.44, 49.73], [-3.24, -1.77, 47.75], [-7.7, -2.0, 47.75], [-6.54, -1.33, 45.78], [-4.4, -2.44, 45.78], [-7.81, -4.41, 43.8], [-7.7, -2.0, 43.8], [-6.54, -1.33, 41.82], [-4.4, -2.44, 41.82], [-3.24, -1.77, 39.85], [-7.7, -2.0, 39.85], [-6.54, -1.33, 37.87], [-4.4, -2.44, 37.87], [-3.23, -1.8, 35.88], [-7.7, -2.03, 35.89], [-6.51, -1.35, 33.92], [-4.35, -2.45, 33.84], [-5.31, 1.6, 31.72], [-7.99, -2.22, 32.29], [-7.35, -1.8, 54.88], [-3.61, -1.98, 54.85], [-11.1, -3.97, 53.66], [-8.98, -5.09, 53.67], [-7.82, -4.42, 51.7], [-12.27, -4.64, 51.7], [-11.11, -3.97, 49.73], [-8.97, -5.08, 49.73], [-7.81, -4.41, 47.75], [-12.27, -4.64, 47.75], [-11.11, -3.97, 45.78], [-8.97, -5.08, 45.78], [-12.38, -7.05, 43.8], [-12.27, -4.64, 43.8], [-11.11, -3.97, 41.82], [-8.97, -5.08, 41.82], [-7.81, -4.41, 39.85], [-12.27, -4.64, 39.85], [-11.11, -3.97, 37.87], [-8.97, -5.08, 37.87], [-7.83, -4.45, 35.85], [-12.31, -4.62, 35.9], [-11.16, -4.05, 33.88], [-8.98, -5.13, 33.83], [-7.99, -4.56, 31.67], [-12.65, -5.06, 32.3], [-11.92, -4.44, 54.88], [-8.18, -4.62, 54.85]], "relaxed_positions_A": [[-4.09, -0.02, 6.56], [-6.09, -1.17, 8.63], [-2.04, -1.18, 8.6], [-2.02, 1.18, 10.05], [-4.09, -2.36, 10.1], [-4.05, 0.01, 11.55], [-6.11, -3.52, 11.55], [-4.06, 2.35, 13.86], [-6.09, -1.17, 13.86], [-4.06, -2.35, 16.19], [-2.03, 1.17, 16.19], [0.0, 0.0, 17.67], [-4.06, 0.0, 17.67], [-2.03, -1.17, 19.14], [-6.09, -1.17, 19.14], [-2.03, 1.17, 21.47], [-6.09, 1.17, 21.47], [-4.07, -0.01, 23.75], [-18.24, -10.53, 23.8], [-6.12, -1.19, 25.26], [-4.05, 2.36, 25.23], [-2.06, 1.16, 26.69], [-4.07, -2.35, 26.67], [-4.11, -0.03, 28.8], [-10.18, -3.53, 6.56], [-12.18, -4.69, 8.63], [-8.14, -4.7, 8.6], [-8.11, -2.34, 10.05], [-10.18, -5.87, 10.1], [-10.14, -3.51, 11.55], [-12.2, -7.04, 11.55], [-8.12, -4.69, 13.86], [-12.19, -4.69, 13.86], [-10.15, -5.86, 16.19], [-8.12, -2.35, 16.19], [-6.09, -3.52, 17.67], [-10.15, -3.52, 17.67], [-8.12, -4.69, 19.14], [-12.19, -4.69, 19.14], [-8.12, -2.35, 21.47], [-10.15, -5.86, 21.47], [-10.17, -3.52, 23.77], [-6.1, -3.52, 23.75], [-12.2, -4.7, 25.29], [-10.15, -1.17, 25.26], [-8.14, -2.35, 26.7], [-10.15, -5.86, 26.72], [-10.19, -3.52, 28.9], [-16.28, -7.05, 6.56], [-18.27, -8.2, 8.63], [-14.23, -8.21, 8.6], [-14.2, -5.86, 10.05], [-16.27, -9.39, 10.1], [-16.24, -7.03, 11.55], [-0.02, -0.01, 11.55], [-16.25, -4.69, 13.86], [-18.28, -8.21, 13.86], [-16.25, -9.38, 16.19], [-14.22, -5.86, 16.19], [-12.19, -7.04, 17.67], [-16.25, -7.04, 17.67], [-14.22, -8.21, 19.14], [-18.28, -8.21, 19.14], [-14.22, -5.86, 21.47], [-18.28, -5.86, 21.47], [-16.26, -7.04, 23.79], [-12.18, -7.03, 23.77], [-18.28, -8.21, 25.35], [-16.23, -4.68, 25.27], [-14.22, -5.86, 26.71], [-16.22, -9.36, 26.79], [-16.13, -6.96, 28.95], [-15.65, -6.61, 53.68], [-13.53, -7.72, 53.7], [-12.36, -7.05, 51.72], [-16.82, -7.28, 51.73], [-15.66, -6.61, 49.75], [-13.52, -7.72, 49.75], [-12.36, -7.04, 47.77], [-16.82, -7.27, 47.77], [-15.66, -6.6, 45.8], [-13.52, -7.71, 45.8], [-16.93, -9.68, 43.82], [-16.82, -7.27, 43.82], [-15.66, -6.6, 41.84], [-13.52, -7.71, 41.84], [-12.36, -7.04, 39.87], [-16.82, -7.27, 39.87], [-15.66, -6.6, 37.89], [-13.52, -7.71, 37.89], [-12.43, -7.02, 35.86], [-16.82, -7.24, 35.94], [-15.81, -6.48, 33.91], [-13.6, -7.56, 33.81], [-14.63, -3.84, 31.53], [-17.52, -7.21, 32.41], [-16.47, -7.07, 54.9], [-12.72, -7.26, 54.87], [-1.94, 1.31, 53.68], [-18.1, -10.36, 53.7], [-16.93, -9.69, 51.72], [-3.11, 0.64, 51.73], [-1.95, 1.31, 49.75], [-18.09, -10.36, 49.75], [-16.93, -9.68, 47.77], [-3.11, 0.64, 47.77], [-1.95, 1.31, 45.8], [-18.09, -10.35, 45.8], [-3.22, -1.77, 43.82], [-3.11, 0.64, 43.82], [-1.95, 1.31, 41.84], [-18.09, -10.35, 41.84], [-16.93, -9.68, 39.87], [-3.11, 0.64, 39.87], [-1.95, 1.31, 37.89], [-18.09, -10.35, 37.89], [-16.93, -9.66, 35.9], [-3.09, 0.61, 35.93], [-1.84, 1.24, 33.97], [-19.95, -6.9, 33.85], [-17.44, -9.55, 31.55], [-3.38, 0.37, 32.45], [-2.76, 0.84, 54.9], [-17.29, -9.89, 54.87], [-6.51, -1.33, 53.68], [-4.39, -2.45, 53.7], [-3.23, -1.78, 51.72], [-7.68, -2.0, 51.73], [-6.52, -1.33, 49.75], [-4.38, -2.44, 49.75], [-3.22, -1.77, 47.77], [-7.68, -2.0, 47.77], [-6.52, -1.33, 45.8], [-4.38, -2.44, 45.8], [-7.79, -4.4, 43.82], [-7.68, -2.0, 43.82], [-6.52, -1.33, 41.84], [-4.38, -2.44, 41.84], [-3.22, -1.77, 39.87], [-7.68, -2.0, 39.87], [-6.52, -1.33, 37.89], [-4.38, -2.44, 37.89], [-3.22, -1.8, 35.89], [-7.7, -2.04, 35.93], [-6.52, -1.35, 33.95], [-4.36, -2.45, 33.88], [-5.38, 1.57, 31.73], [-8.04, -2.22, 32.38], [-7.33, -1.8, 54.9], [-3.59, -1.98, 54.87], [-11.08, -3.97, 53.68], [-8.96, -5.09, 53.7], [-7.8, -4.41, 51.72], [-12.25, -4.64, 51.73], [-11.09, -3.97, 49.75], [-8.95, -5.08, 49.75], [-7.79, -4.4, 47.77], [-12.25, -4.64, 47.77], [-11.09, -3.96, 45.8], [-8.95, -5.08, 45.8], [-12.36, -7.04, 43.82], [-12.25, -4.64, 43.82], [-11.09, -3.96, 41.84], [-8.95, -5.08, 41.84], [-7.79, -4.4, 39.87], [-12.25, -4.64, 39.87], [-11.09, -3.96, 37.89], [-8.95, -5.08, 37.89], [-7.83, -4.46, 35.86], [-12.29, -4.62, 35.93], [-11.15, -4.05, 33.9], [-8.97, -5.13, 33.84], [-7.99, -4.55, 31.66], [-12.64, -5.06, 32.33], [-11.9, -4.44, 54.9], [-8.16, -4.62, 54.87]], "largest_force_eV_per_A": 0.074}, "notes_on_the_results": {"warnings": ["RbTbS₂'s bare levels, and so the dipole, are those of its partly filled plane, and may be far from a real surface's. So may the line-up, where the crystals hardly bond.", "Alone, the slab of SiGe has states deep in its gap, as a face that isn't fully reconstructed does. Its bare levels, the dipole and the work may therefore be far from a real surface's, and so may the line-up where the crystals hardly bond.", "The joined cell has next to no gap in r²SCAN, so the offsets depend on how the states there are filled."]}, "run_times": ["structure search with the learned potential PET-MAD and D3 (176 atoms): 257 s on 16 vCPUs (AMD EPYC).", "r²SCAN+rVV10 potentials and edges of a bulk crystal in our DFT code, 2 runs (2 to 4 atoms): 3 to 5 s each on 16 vCPUs (AMD EPYC).", "HSE06 band edges of a bulk crystal in our DFT code (4 atoms): 20 s on 16 vCPUs (AMD EPYC).", "HSE06 band edges of a bulk crystal in our DFT code (2 atoms): 4 s on 16 vCPUs (AMD EPYC).", "r²SCAN+rVV10 relaxation of a slab in our DFT code, 3 runs (72 to 176 atoms): 92 to 1,775 s each on 16 vCPUs (AMD EPYC).", "r²SCAN+rVV10 single point of a slab in our DFT code (176 atoms): 175 s on 60 vCPUs (AMD EPYC).", "r²SCAN+rVV10 single point of a slab in our DFT code, 2 runs (72 to 104 atoms): 91 to 130 s each on 16 vCPUs (AMD EPYC, Intel Xeon)."]}